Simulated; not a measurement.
{"series": "Wet etching by HF with H₃O⁺, with 3 further water molecules: Si–NH₂, with NH₂ or F on the centre", "what_changes": "the number of F groups on the centre", "about": "These values are gathered from the members' own records, and the series may have further members that aren't given here. A pair of members is compared in the methods that have both. The methods disagree on it if two put it in opposite orders, each by more than any stated margin, and it's otherwise too close to tell if one is within that margin. Signs are counted likewise. A percentage is null where the mean size is within the margin. Agreement between methods doesn't show that they're right.", "quantities": [{"quantity": "the free-energy barrier at 25 °C, in kJ/mol, as the largest rise from the separate reactants, their complex or an intermediate", "methods_and_checks": ["Each cluster is a free molecule, whose name gives the bond that breaks after a dash, or as atoms 1 and 2 of its SMILES, and one step's rate isn't a film's etch rate. The functionals' values are def2-TZVPD single points by PySCF 2.15.1, in SMD water unless another continuum is named, on B3LYP-D4's structures, which a learned potential proposed, and with B3LYP-D4's vibrations. Any CCSD(T) is Psi4 1.11's DLPNO, with MP2's correction to the basis limit and ωB97M-V's solvation. The separate reactants are the cluster alone, and the etchant with its waters, each at 1 mol/L but for water, which is pure. Every method's barrier is along the path whose top is the lowest found by ωB97M-V, though it may start from a minimum beside that path, and every method's highest free energy is on that same path, which needn't be the lowest by the other methods. These calculations missed their check against measurements. ωB97M-V's barriers are 13 kJ/mol (17%) off on average for molecules in water, and order 49 of 53 clearly different pairs rightly, but its differences are about as far off as the measured ones are large. Against films' etch rates it's 27 kJ/mol (30%) off for Si, Ge and their compounds, and 44 (54%) too low for metals' oxides. It orders only 24 of 35 clear pairs of films rightly, and wrongly makes nitride faster than silica in dilute HF, and Ge slower than Si in H₂O₂.", "The etchant's parts start together, and the cost of bringing them together from a dilute bath is left out."], "members": [{"member": "Si(NH₂)₃–NH₂", "note": "Associative. Its zero leaves out the coming together of HF and H₃O⁺ from a dilute bath, whose free energy is +21 kJ/mol by ωB97M-V at 1 mol/L, from three waters round each.", "ωB97M-V": 28.9, "PBE0-D3(BJ)": 38.2, "r²SCAN-D4": 33.8, "LC-ωPBE-D3(BJ)": 34.6, "CCSD(T)": 30.3, "ωB97M-V in C-PCM": 34.9}, {"member": "Si(NH₂)₂F–NH₂", "note": "Associative. Its zero leaves out the coming together of HF and H₃O⁺ from a dilute bath, whose free energy is +21 kJ/mol by ωB97M-V at 1 mol/L, from three waters round each. Its record lists a doubt.", "ωB97M-V": 51.9, "PBE0-D3(BJ)": 57.0, "r²SCAN-D4": 52.6, "LC-ωPBE-D3(BJ)": 60.5, "CCSD(T)": 51.4, "ωB97M-V in C-PCM": 53.1}, {"member": "Si(NH₂)F₂–NH₂", "note": "Associative. Its zero leaves out the coming together of HF and H₃O⁺ from a dilute bath, whose free energy is +21 kJ/mol by ωB97M-V at 1 mol/L, from three waters round each.", "ωB97M-V": 76.2, "PBE0-D3(BJ)": 74.0, "r²SCAN-D4": 72.6, "LC-ωPBE-D3(BJ)": 81.3, "CCSD(T)": 78.3, "ωB97M-V in C-PCM": 84.7}, {"member": "SiF₃–NH₂", "note": "Associative. Its zero leaves out the coming together of HF and H₃O⁺ from a dilute bath, whose free energy is +21 kJ/mol by ωB97M-V at 1 mol/L, from three waters round each.", "ωB97M-V": 73.0, "PBE0-D3(BJ)": 75.6, "r²SCAN-D4": 71.6, "LC-ωPBE-D3(BJ)": 80.8, "CCSD(T)": 72.6, "ωB97M-V in C-PCM": 72.2}], "agreement": {"margin": 4.0, "all methods": {"on_each_member's_sign": {"agree": 4, "disagree": 0}, "on_each_pair's_order": {"agree": 5, "disagree": 0, "too_close_to_tell": 1}}, "PBE0-D3(BJ) against ωB97M-V": {"on_each_member's_sign": {"agree": 4, "disagree": 0}, "on_each_pair's_order": {"agree": 5, "disagree": 0, "too_close_to_tell": 1}, "mean_difference": 3.7, "mean_absolute_difference_as_percent_of_the_mean_size": 8.3, "mean_absolute_difference_in_changes_between_members_as_percent_of_their_mean_size": 22.7}, "r²SCAN-D4 against ωB97M-V": {"on_each_member's_sign": {"agree": 4, "disagree": 0}, "on_each_pair's_order": {"agree": 5, "disagree": 0, "too_close_to_tell": 1}, "mean_difference": 0.15, "mean_absolute_difference_as_percent_of_the_mean_size": 4.6, "mean_absolute_difference_in_changes_between_members_as_percent_of_their_mean_size": 16.9}, "LC-ωPBE-D3(BJ) against ωB97M-V": {"on_each_member's_sign": {"agree": 4, "disagree": 0}, "on_each_pair's_order": {"agree": 5, "disagree": 0, "too_close_to_tell": 1}, "mean_difference": 6.8, "mean_absolute_difference_as_percent_of_the_mean_size": 11.8, "mean_absolute_difference_in_changes_between_members_as_percent_of_their_mean_size": 7.7}, "CCSD(T) against ωB97M-V": {"on_each_member's_sign": {"agree": 4, "disagree": 0}, "on_each_pair's_order": {"agree": 5, "disagree": 0, "too_close_to_tell": 1}, "mean_difference": 0.65, "mean_absolute_difference_as_percent_of_the_mean_size": 1.9, "mean_absolute_difference_in_changes_between_members_as_percent_of_their_mean_size": 5.9}, "ωB97M-V in C-PCM against ωB97M-V": {"on_each_member's_sign": {"agree": 4, "disagree": 0}, "on_each_pair's_order": {"agree": 5, "disagree": 0, "too_close_to_tell": 1}, "mean_difference": 3.73, "mean_absolute_difference_as_percent_of_the_mean_size": 7.2, "mean_absolute_difference_in_changes_between_members_as_percent_of_their_mean_size": 20.1}}}, {"quantity": "the path's highest free energy above the separate reactants at 25 °C, in kJ/mol", "methods_and_checks": ["Each cluster is a free molecule, whose name gives the bond that breaks after a dash, or as atoms 1 and 2 of its SMILES, and one step's rate isn't a film's etch rate. The functionals' values are def2-TZVPD single points by PySCF 2.15.1, in SMD water unless another continuum is named, on B3LYP-D4's structures, which a learned potential proposed, and with B3LYP-D4's vibrations. Any CCSD(T) is Psi4 1.11's DLPNO, with MP2's correction to the basis limit and ωB97M-V's solvation. The separate reactants are the cluster alone, and the etchant with its waters, each at 1 mol/L but for water, which is pure. Every method's barrier is along the path whose top is the lowest found by ωB97M-V, though it may start from a minimum beside that path, and every method's highest free energy is on that same path, which needn't be the lowest by the other methods. These calculations missed their check against measurements. ωB97M-V's barriers are 13 kJ/mol (17%) off on average for molecules in water, and order 49 of 53 clearly different pairs rightly, but its differences are about as far off as the measured ones are large. Against films' etch rates it's 27 kJ/mol (30%) off for Si, Ge and their compounds, and 44 (54%) too low for metals' oxides. It orders only 24 of 35 clear pairs of films rightly, and wrongly makes nitride faster than silica in dilute HF, and Ge slower than Si in H₂O₂.", "The etchant's parts start together, and the cost of bringing them together from a dilute bath is left out."], "members": [{"member": "Si(NH₂)₃–NH₂", "ωB97M-V": -36.5, "PBE0-D3(BJ)": -38.3, "r²SCAN-D4": -37.7, "LC-ωPBE-D3(BJ)": -40.9, "CCSD(T)": -31.7, "ωB97M-V in C-PCM": -41.4}, {"member": "Si(NH₂)₂F–NH₂", "ωB97M-V": -10.3, "PBE0-D3(BJ)": -8.1, "r²SCAN-D4": -11.4, "LC-ωPBE-D3(BJ)": -8.2, "CCSD(T)": -9.1, "ωB97M-V in C-PCM": -13.5}, {"member": "Si(NH₂)F₂–NH₂", "ωB97M-V": 9.8, "PBE0-D3(BJ)": 16.4, "r²SCAN-D4": 11.2, "LC-ωPBE-D3(BJ)": 14.8, "CCSD(T)": 10.4, "ωB97M-V in C-PCM": 8.9}, {"member": "SiF₃–NH₂", "ωB97M-V": 36.7, "PBE0-D3(BJ)": 39.8, "r²SCAN-D4": 34.4, "LC-ωPBE-D3(BJ)": 43.7, "CCSD(T)": 40.7}]}]}